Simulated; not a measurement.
{"material": "P-3m1 CaZn₂P₂(0001) on P2₁3 OsSi(100)", "family": "junctions of semiconductors and insulators", "design": {"substrate": "OsSi", "film": "CaZn2P2", "fit": 1}, "method": "One abrupt interface between two stoichiometric slabs in vacuum, at 0 K, with the film strained to the substrate. Indices are on the axes of each space group's standard setting. Each crystal was relaxed beforehand in r²SCAN+rVV10 in VASP. The learned potential PET-MAD ranked its faces and endings, and with D3 chose the arrangement, and but for magnetic metals and some other magnets set the film's thinning and inner displacements and each slab's far face, which DFT holds as they are. r²SCAN+rVV10 in our DFT code (PAW, 480 eV, dipole correction) relaxed up to 6 Å on each side of the interface, and the same atoms of each slab alone, for up to three pairs of endings. The values are those of the pair with the highest work of separation less the cost of its two cuts, which is the potential's less what the bare slabs gain in DFT. Band edges are those of the unstrained bulk crystals in HSE06, plus any spin–orbit shift from r²SCAN in VASP, lined up by the atoms' potentials in each slab's middle, and followed to the interface along any field there.", "check_against_measurements": {"summary": "The valence offsets were compared with published measurements on 103 pairs, whatever face was measured, and the conduction offsets on 40, many of them derived from measured gaps. They were 0.91 and 0.93 eV off (root mean square). Half of the valence offsets were within 0.38 eV, but 19 missed by over 1 eV, and the worst by 3.9 eV. Sorted afterwards, those with a face that is said to be made neutral by a partly filled plane, or with a warning of a field, did no better than predicting no change, and those with a gap of over 6 eV were about 1.2 eV off. The work and the dipole are unchecked. About a fifth of the library was added after this comparison: most of its magnets, ordered alloys and semimetals, every crystal of over 24 atoms, and those with Pr, Nd or a noble gas.", "properties": {"valence offset": {"bar": "missed, with a mean error in a change of 0.92 eV, against a bar of 0.35 and 1.76 for predicting no change", "least_change_taken_as_resolved": "0.95 eV"}, "conduction offset": {"bar": "missed, with a mean error in a change of 0.70 eV, against a bar of 0.35 and 1.42 for predicting no change", "least_change_taken_as_resolved": "0.95 eV"}}}, "warnings": ["Nothing tests how far the two crystals would react in time, or whether this interface could be grown. Other faces, endings or oxygen contents can give very different values."], "caution": "Some of these results are doubtful; see the notes after them.", "substrate": {"formula": "OsSi", "space_group": "P2_13", "lattice_lengths_A": [4.744, 4.744, 4.744], "face": "(100)", "cells_in_the_ending": 1, "outer_planes_before_relaxing": "OsSi, OsSi at 1.1 Å, OsSi at 2.5 Å", "on_the_relaxed_bare_face": "each element's outermost atom lies at a depth of 0.0 Å for Si and 0.1 Å for Os", "hse06_gap_eV": 0.79, "r2scan_rvv10_gap_without_spin_orbit_coupling_eV": 0.62, "spin_orbit_coupling_included": true, "bare_ionisation_energy_eV": 4.97, "bare_electron_affinity_eV": 4.17}, "film": {"formula": "CaZn2P2", "space_group": "P-3m1", "lattice_lengths_A": [4.004, 4.004, 6.79], "face": "(0001)", "cells_in_the_ending": 1, "outer_planes_before_relaxing": "Zn, P at 0.7 Å, Ca at 2.5 Å", "on_the_relaxed_bare_face": "each element's outermost atom lies at a depth of 0.0 Å for Zn, 0.4 Å for P and 2.3 Å for Ca", "note": "The lattice lengths are the unstrained crystal's, and the bare levels the strained film's.", "hse06_gap_eV": 1.5, "r2scan_rvv10_gap_without_spin_orbit_coupling_eV": 1.08, "spin_orbit_coupling_included": true, "bare_ionisation_energy_eV": 4.76, "bare_electron_affinity_eV": 3.26}, "fit": "5 cells of CaZn₂P₂(0001) on 3 of OsSi(100), with [1-100] along [011], in 67.5 Å² and 220 atoms; the film is strained by +0.5% and −3.2% in the plane and +0.9% along its normal", "values": {"valence_offset_eV": -0.24, "conduction_offset_eV": 0.46, "work_of_separation_J_per_m2": 2.02, "shortest_distance_across_A": 2.32, "interface_dipole_eV": -0.45, "alignment": "straddling (type I), with the lower conduction edge in OsSi and the higher valence edge in OsSi"}, "standard_errors": {}, "definitions": {"valence_offset_eV": "The film's valence edge less the substrate's.", "conduction_offset_eV": "The film's conduction edge less the substrate's.", "work_of_separation_J_per_m2": "The energy to part the interface into two relaxed slabs, with the film still strained.", "shortest_distance_across_A": "The shortest distance between an atom of the substrate and one of the film.", "interface_dipole_eV": "How far joining raises the film's levels against the substrate's, from where a common vacuum level puts them."}, "search": ["the learned potential PET-MAD, with D3's dispersion, relaxed 32 placings, and has a work of separation of 2.24 J/m² for this one", "OsSi ends, before relaxing and in one cell of its face, in OsSi, OsSi at 1.1 Å, OsSi at 2.5 Å", "CaZn₂P₂ ends, before relaxing and in one cell of its face, in Zn, P at 0.7 Å, Ca at 2.5 Å"], "other_endings": [], "bonding": "shortest distance across 2.32 Å (P–Os, the film's atom first); contacts within 1.17 times their covalent radii and 0.7 Å of both atoms' shortest: P–Os 4.4 per nm² at 2.32–2.57 Å, Zn–Os 13.3 per nm² at 2.55–3.06 Å, Zn–Si 5.9 per nm² at 2.57–2.69 Å", "structure": {"cell_A": [[4.744, 4.744, 0.0], [-9.488, 4.744, 0.0], [0.0, 0.0, 64.0]], "symbols": "Os Si Si Os Os Si Si Os Os Si Si Os Os Si Si Os Os Si Si Os Os Si Si Os Os Si Si Os Os Si Si Os Os Si Si Os Os Si Si Os Os Si Si Os Os Si Si Os Os Si Si Os Os Si Si Os Os Si Si Os Os Si Si Os Os Si Si Os Os Si Si Os Os Si Si Os Os Si Si Os Os Si Si Os Os Si Si Os Os Si Si Os Os Si Si Os Os Si Si Os Os Si Si Os Os Si Si Os Os Si Si Os Os Si Si Os Os Si Si Os Zn P Ca P Zn Zn P Ca P Zn Zn P Ca P Zn Zn P Ca P Zn Zn P Ca P Zn Zn P Ca P Zn Zn P Ca P Zn Zn P Ca P Zn Zn P Ca P Zn Zn P Ca P Zn Zn P Ca P Zn Zn P Ca P Zn Zn P Ca P Zn Zn P Ca P Zn Zn P Ca P Zn Zn P Ca P Zn Zn P Ca P Zn Zn P Ca P Zn Zn P Ca P Zn Zn P Ca P Zn", "substrate_atoms": 120, "positions_from_the_learned_potential_A": [[-4.26, 6.71, 7.4], [-1.84, 7.57, 7.36], [-4.35, 9.06, 8.01], [-1.87, 5.22, 8.24], [-2.91, 7.7, 9.57], [-0.45, 6.68, 9.63], [-2.76, 5.18, 10.46], [-5.32, 4.16, 10.63], [-4.17, 6.52, 11.83], [-1.96, 7.53, 11.99], [-4.34, 9.08, 12.81], [-1.78, 5.34, 13.0], [-2.97, 7.71, 14.18], [-0.41, 6.71, 14.37], [-2.78, 5.15, 15.18], [-5.34, 4.15, 15.37], [-4.15, 6.52, 16.55], [-1.96, 7.53, 16.74], [-4.34, 9.08, 17.56], [-1.78, 5.34, 17.74], [-2.97, 7.71, 18.93], [-0.41, 6.71, 19.11], [-2.78, 5.15, 19.93], [-5.34, 4.15, 20.11], [-4.15, 6.52, 21.3], [-1.96, 7.53, 21.48], [-4.34, 9.08, 22.3], [-1.78, 5.34, 22.49], [-2.97, 7.71, 23.67], [-0.41, 6.71, 23.86], [-2.78, 5.16, 24.67], [-5.33, 4.15, 24.86], [-4.17, 6.51, 26.03], [-2.0, 7.55, 26.23], [-4.34, 9.07, 27.04], [-1.8, 5.34, 27.14], [-3.0, 7.65, 28.41], [-0.4, 6.68, 28.63], [-2.99, 5.25, 29.23], [-5.25, 4.27, 29.45], [0.49, 1.97, 7.4], [-6.58, 7.57, 7.36], [0.39, 4.32, 8.01], [-6.62, 5.22, 8.24], [1.84, 2.96, 9.57], [-5.19, 6.68, 9.63], [-7.5, 5.18, 10.46], [-5.32, 8.9, 10.63], [0.57, 1.78, 11.83], [2.78, 2.78, 11.99], [0.41, 4.34, 12.81], [-6.52, 5.34, 13.0], [1.78, 2.97, 14.18], [-5.15, 6.71, 14.37], [-7.53, 5.15, 15.18], [-5.34, 8.89, 15.37], [0.59, 1.78, 16.55], [2.78, 2.78, 16.74], [0.41, 4.34, 17.56], [-6.52, 5.34, 17.74], [1.78, 2.97, 18.93], [-5.15, 6.71, 19.11], [-7.53, 5.15, 19.93], [-5.34, 8.89, 20.11], [0.59, 1.78, 21.3], [2.78, 2.78, 21.48], [0.41, 4.34, 22.3], [-6.52, 5.34, 22.49], [1.78, 2.97, 23.67], [-5.15, 6.71, 23.86], [-7.53, 5.16, 24.67], [-5.32, 8.89, 24.83], [0.57, 1.78, 26.03], [2.76, 2.81, 26.23], [0.41, 4.31, 27.03], [-6.56, 5.35, 27.14], [1.75, 2.88, 28.45], [-5.24, 6.71, 28.77], [-7.66, 5.23, 29.32], [4.03, 4.42, 29.57], [0.49, 6.71, 7.4], [-1.84, 2.83, 7.36], [-4.35, 4.32, 8.01], [2.87, 5.22, 8.24], [-2.91, 2.96, 9.57], [-0.45, 1.94, 9.63], [1.98, 5.18, 10.46], [-0.57, 4.16, 10.63], [0.57, 6.52, 11.83], [-1.96, 2.78, 11.99], [-4.34, 4.34, 12.81], [2.97, 5.34, 13.0], [-2.97, 2.97, 14.18], [-0.41, 1.96, 14.37], [1.96, 5.15, 15.18], [-0.59, 4.15, 15.37], [0.59, 6.52, 16.55], [-1.96, 2.78, 16.74], [-4.34, 4.34, 17.56], [2.97, 5.34, 17.74], [-2.97, 2.97, 18.93], [-0.41, 1.96, 19.11], [1.96, 5.15, 19.93], [-0.59, 4.15, 20.11], [0.59, 6.52, 21.3], [-1.96, 2.78, 21.48], [-4.34, 4.34, 22.3], [2.97, 5.34, 22.49], [-2.97, 2.97, 23.67], [-0.41, 1.96, 23.86], [1.96, 5.15, 24.67], [-0.58, 4.16, 24.83], [0.59, 6.53, 26.03], [-1.95, 2.77, 26.21], [-4.33, 4.31, 27.08], [2.92, 5.28, 27.11], [-2.87, 2.85, 28.41], [-0.46, 1.95, 28.71], [1.73, 5.28, 29.26], [-0.63, 4.41, 29.58], [3.21, 5.32, 56.64], [-8.83, 4.67, 56.27], [-5.66, 7.83, 54.34], [3.19, 5.29, 52.55], [-8.85, 4.64, 51.84], [3.2, 5.3, 50.04], [-8.84, 4.66, 49.32], [-5.67, 7.82, 47.51], [3.18, 5.29, 45.71], [-8.85, 4.64, 44.99], [3.2, 5.3, 43.18], [-8.84, 4.66, 42.46], [-5.67, 7.82, 40.66], [3.18, 5.29, 38.86], [-8.85, 4.64, 38.13], [3.2, 5.3, 36.33], [-8.85, 4.66, 35.66], [-5.7, 7.83, 33.88], [3.21, 5.19, 31.74], [-8.64, 4.51, 31.56], [-4.38, 3.42, 56.64], [-2.19, 2.77, 56.27], [0.98, 5.93, 54.34], [-4.4, 3.39, 52.55], [-2.21, 2.74, 51.84], [-4.4, 3.41, 50.04], [-2.2, 2.76, 49.32], [0.97, 5.92, 47.51], [-4.41, 3.39, 45.71], [-2.21, 2.74, 44.99], [-4.4, 3.41, 43.18], [-2.2, 2.76, 42.46], [0.97, 5.92, 40.66], [-4.41, 3.39, 38.86], [-2.21, 2.74, 38.13], [-4.4, 3.41, 36.33], [-2.22, 2.74, 35.59], [0.97, 5.94, 33.59], [-4.53, 3.46, 31.73], [-2.31, 2.73, 31.08], [-0.59, 4.37, 56.64], [1.61, 3.72, 56.27], [0.03, 2.14, 54.34], [-0.61, 4.34, 52.55], [1.59, 3.69, 51.84], [-0.6, 4.36, 50.04], [1.6, 3.71, 49.32], [0.02, 2.13, 47.51], [-0.61, 4.34, 45.71], [1.59, 3.69, 44.99], [-0.6, 4.36, 43.18], [1.6, 3.71, 42.46], [0.02, 2.13, 40.66], [-0.61, 4.34, 38.86], [1.59, 3.69, 38.13], [-0.6, 4.36, 36.33], [1.58, 3.73, 35.61], [-0.04, 2.13, 33.81], [-0.63, 4.29, 31.91], [1.58, 3.39, 31.09], [-7.23, 6.27, 56.64], [-5.03, 5.61, 56.27], [-6.61, 4.04, 54.34], [-7.25, 6.24, 52.55], [-5.05, 5.59, 51.84], [-7.24, 6.25, 50.04], [-5.04, 5.61, 49.32], [-6.62, 4.02, 47.51], [-7.25, 6.24, 45.71], [-5.05, 5.59, 44.99], [-7.24, 6.25, 43.18], [-5.04, 5.61, 42.46], [-6.62, 4.02, 40.66], [-7.25, 6.24, 38.86], [-5.05, 5.59, 38.13], [-7.24, 6.25, 36.33], [-5.04, 5.6, 35.66], [-6.61, 3.99, 33.89], [-7.32, 6.24, 32.34], [-5.2, 5.82, 31.47], [-3.43, 7.22, 56.64], [-1.24, 6.56, 56.27], [-2.81, 4.99, 54.34], [-3.46, 7.19, 52.55], [-1.26, 6.54, 51.84], [-3.45, 7.2, 50.04], [-1.25, 6.56, 49.32], [-2.83, 4.97, 47.51], [-3.46, 7.19, 45.71], [-1.26, 6.54, 44.99], [-3.45, 7.2, 43.18], [-1.25, 6.56, 42.46], [-2.83, 4.97, 40.66], [-3.46, 7.19, 38.86], [-1.26, 6.54, 38.13], [-3.45, 7.2, 36.33], [-1.23, 6.53, 35.61], [-2.84, 4.92, 33.8], [-3.45, 7.12, 32.3], [-1.49, 6.64, 31.07]], "relaxed_positions_A": [[-4.26, 6.71, 7.4], [-1.84, 7.57, 7.36], [-4.35, 9.06, 8.01], [-1.87, 5.22, 8.24], [-2.91, 7.7, 9.57], [-0.45, 6.68, 9.63], [-2.76, 5.18, 10.46], [-5.32, 4.16, 10.63], [-4.17, 6.52, 11.83], [-1.96, 7.53, 11.99], [-4.34, 9.08, 12.81], [-1.78, 5.34, 13.0], [-2.97, 7.71, 14.18], [-0.41, 6.71, 14.37], [-2.78, 5.15, 15.18], [-5.34, 4.15, 15.37], [-4.15, 6.52, 16.55], [-1.96, 7.53, 16.74], [-4.34, 9.08, 17.56], [-1.78, 5.34, 17.74], [-2.97, 7.71, 18.93], [-0.41, 6.71, 19.11], [-2.78, 5.15, 19.93], [-5.34, 4.15, 20.11], [-4.15, 6.52, 21.3], [-1.96, 7.53, 21.48], [-4.34, 9.08, 22.3], [-1.78, 5.34, 22.49], [-2.97, 7.71, 23.67], [-0.41, 6.71, 23.86], [-2.79, 5.16, 24.68], [-5.33, 4.15, 24.86], [-4.17, 6.52, 26.03], [-2.01, 7.58, 26.24], [-4.35, 9.07, 27.09], [-1.8, 5.36, 27.15], [-2.99, 7.66, 28.42], [-0.39, 6.69, 28.65], [-2.98, 5.26, 29.27], [-5.22, 4.29, 29.46], [0.49, 1.97, 7.4], [-6.58, 7.57, 7.36], [0.39, 4.32, 8.01], [-6.62, 5.22, 8.24], [1.84, 2.96, 9.57], [-5.19, 6.68, 9.63], [-7.5, 5.18, 10.46], [-5.32, 8.9, 10.63], [0.57, 1.78, 11.83], [2.78, 2.78, 11.99], [0.41, 4.34, 12.81], [-6.52, 5.34, 13.0], [1.78, 2.97, 14.18], [-5.15, 6.71, 14.37], [-7.53, 5.15, 15.18], [-5.34, 8.89, 15.37], [0.59, 1.78, 16.55], [2.78, 2.78, 16.74], [0.41, 4.34, 17.56], [-6.52, 5.34, 17.74], [1.78, 2.97, 18.93], [-5.15, 6.71, 19.11], [-7.53, 5.15, 19.93], [-5.34, 8.89, 20.11], [0.59, 1.78, 21.3], [2.78, 2.78, 21.48], [0.41, 4.34, 22.3], [-6.52, 5.34, 22.49], [1.78, 2.97, 23.67], [-5.15, 6.71, 23.86], [-7.53, 5.15, 24.69], [-5.32, 8.89, 24.83], [0.56, 1.79, 26.04], [2.75, 2.83, 26.24], [0.42, 4.33, 27.07], [-6.57, 5.37, 27.15], [1.74, 2.86, 28.47], [-5.23, 6.7, 28.8], [-7.63, 5.21, 29.39], [4.03, 4.4, 29.58], [0.49, 6.71, 7.4], [-1.84, 2.83, 7.36], [-4.35, 4.32, 8.01], [2.87, 5.22, 8.24], [-2.91, 2.96, 9.57], [-0.45, 1.94, 9.63], [1.98, 5.18, 10.46], [-0.57, 4.16, 10.63], [0.57, 6.52, 11.83], [-1.96, 2.78, 11.99], [-4.34, 4.34, 12.81], [2.97, 5.34, 13.0], [-2.97, 2.97, 14.18], [-0.41, 1.96, 14.37], [1.96, 5.15, 15.18], [-0.59, 4.15, 15.37], [0.59, 6.52, 16.55], [-1.96, 2.78, 16.74], [-4.34, 4.34, 17.56], [2.97, 5.34, 17.74], [-2.97, 2.97, 18.93], [-0.41, 1.96, 19.11], [1.96, 5.15, 19.93], [-0.59, 4.15, 20.11], [0.59, 6.52, 21.3], [-1.96, 2.78, 21.48], [-4.34, 4.34, 22.3], [2.97, 5.34, 22.49], [-2.97, 2.97, 23.67], [-0.41, 1.96, 23.86], [1.96, 5.15, 24.68], [-0.59, 4.16, 24.84], [0.59, 6.54, 26.03], [-1.96, 2.79, 26.21], [-4.34, 4.34, 27.12], [2.91, 5.28, 27.11], [-2.86, 2.85, 28.42], [-0.46, 1.93, 28.71], [1.75, 5.28, 29.28], [-0.6, 4.43, 29.61], [3.19, 5.29, 56.7], [-8.85, 4.64, 56.33], [-5.68, 7.81, 54.4], [3.17, 5.27, 52.62], [-8.87, 4.61, 51.9], [3.17, 5.28, 50.1], [-8.86, 4.63, 49.38], [-5.7, 7.79, 47.57], [3.16, 5.26, 45.77], [-8.87, 4.61, 45.05], [3.17, 5.28, 43.25], [-8.86, 4.63, 42.52], [-5.7, 7.79, 40.72], [3.16, 5.26, 38.92], [-8.87, 4.61, 38.19], [3.17, 5.28, 36.39], [-8.87, 4.63, 35.71], [-5.7, 7.8, 33.93], [3.21, 5.17, 31.77], [-8.68, 4.49, 31.62], [-4.4, 3.39, 56.7], [-2.21, 2.74, 56.33], [0.96, 5.91, 54.4], [-4.43, 3.37, 52.62], [-2.23, 2.72, 51.9], [-4.42, 3.38, 50.1], [-2.22, 2.73, 49.38], [0.95, 5.9, 47.57], [-4.43, 3.36, 45.77], [-2.23, 2.72, 45.05], [-4.42, 3.38, 43.25], [-2.22, 2.73, 42.52], [0.95, 5.9, 40.72], [-4.43, 3.36, 38.92], [-2.23, 2.72, 38.19], [-4.42, 3.38, 36.39], [-2.24, 2.71, 35.64], [0.94, 5.91, 33.68], [-4.57, 3.43, 31.79], [-2.37, 2.68, 31.09], [-0.61, 4.34, 56.7], [1.59, 3.69, 56.33], [0.01, 2.11, 54.4], [-0.63, 4.32, 52.62], [1.57, 3.66, 51.9], [-0.62, 4.33, 50.1], [1.58, 3.68, 49.38], [-0.0, 2.1, 47.57], [-0.63, 4.31, 45.77], [1.57, 3.66, 45.05], [-0.62, 4.33, 43.25], [1.58, 3.68, 42.52], [-0.0, 2.1, 40.72], [-0.63, 4.31, 38.92], [1.57, 3.66, 38.19], [-0.62, 4.33, 36.39], [1.56, 3.7, 35.66], [-0.04, 2.08, 33.9], [-0.67, 4.23, 31.92], [1.59, 3.39, 31.13], [-7.25, 6.24, 56.7], [-5.06, 5.59, 56.33], [-6.63, 4.01, 54.4], [-7.27, 6.21, 52.62], [-5.08, 5.56, 51.9], [-7.26, 6.23, 50.1], [-5.06, 5.58, 49.38], [-6.64, 4.0, 47.57], [-7.28, 6.21, 45.77], [-5.08, 5.56, 45.05], [-7.26, 6.23, 43.25], [-5.06, 5.58, 42.52], [-6.64, 4.0, 40.72], [-7.28, 6.21, 38.92], [-5.08, 5.56, 38.19], [-7.26, 6.23, 36.39], [-5.06, 5.58, 35.71], [-6.63, 3.98, 33.95], [-7.35, 6.22, 32.35], [-5.2, 5.79, 31.52], [-3.45, 7.19, 56.7], [-1.26, 6.54, 56.33], [-2.83, 4.96, 54.4], [-3.48, 7.16, 52.62], [-1.28, 6.51, 51.9], [-3.47, 7.18, 50.1], [-1.27, 6.53, 49.38], [-2.85, 4.95, 47.57], [-3.48, 7.16, 45.77], [-1.28, 6.51, 45.05], [-3.47, 7.18, 43.25], [-1.27, 6.53, 42.52], [-2.85, 4.95, 40.72], [-3.48, 7.16, 38.92], [-1.28, 6.51, 38.19], [-3.47, 7.18, 36.39], [-1.25, 6.51, 35.66], [-2.88, 4.9, 33.89], [-3.45, 7.08, 32.34], [-1.53, 6.65, 31.06]], "largest_force_eV_per_A": 0.056}, "notes_on_the_results": {"warnings": ["Alone, the slab of OsSi has states deep in its gap, as a face that isn't fully reconstructed does. Its bare levels, the dipole and the work may therefore be far from a real surface's, and so may the line-up where the crystals hardly bond.", "The joined cell has next to no gap in r²SCAN, so the offsets depend on how the states there are filled."]}, "run_times": ["structure search with the learned potential PET-MAD and D3 (220 atoms): 290 s on 16 vCPUs (Intel Xeon).", "r²SCAN+rVV10 potentials and edges of a bulk crystal in our DFT code, 2 runs (5 to 8 atoms): 5 to 6 s each on 16 vCPUs (AMD EPYC).", "HSE06 band edges of a bulk crystal in our DFT code, 2 runs (5 to 8 atoms): 7 to 8 s each on 16 vCPUs (AMD EPYC).", "r²SCAN+rVV10 relaxation of a slab in our DFT code, 3 runs (100 to 220 atoms): 220 to 1,548 s each on 16 vCPUs (Intel Xeon).", "r²SCAN+rVV10 single point of a slab in our DFT code, 3 runs (100 to 220 atoms): 120 to 667 s each on 16 vCPUs (Intel Xeon)."]}